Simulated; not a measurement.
{"material": "Pnma Ni₂Ge(100) on I-42d SiO₂(110)", "family": "metals on semiconductors and insulators", "design": {"substrate": "SiO2 I-42d", "film": "Ni2Ge", "fit": 1}, "method": "One abrupt interface between two stoichiometric slabs in vacuum, at 0 K, with the film strained to the substrate. Indices are on the axes of each space group's standard setting. Each crystal was relaxed beforehand in r²SCAN+rVV10 in VASP. The learned potential PET-MAD ranked its faces and endings, and with D3 chose the arrangement, and but for magnetic metals and some other magnets set the film's thinning and inner displacements and each slab's far face, which DFT holds as they are. r²SCAN+rVV10 in our DFT code (PAW, 480 eV, dipole correction) relaxed up to 6 Å on each side of the interface, and the same atoms of each slab alone, for up to three pairs of endings. The values are those of the pair with the highest work of separation less the cost of its two cuts, which is the potential's less what the bare slabs gain in DFT. That pair's bare substrate is then looked up in a table, made once beforehand, of the slabs that this library's calculations relaxed for the same cut of that face. The lowest in the same cell and on the same k-mesh is taken, unless one on another mesh, or in a smaller cell that tiles this one, is clearly lower. Any with more paired anions is passed over. The table's slab is run as it stands, in this cell and on this k-mesh, and here it's 0.98 J/m² lower than the search's own. So the work of separation, the substrate's bare levels and the dipole are that slab's. The bare film is the search's own, and may not be its lowest. The film is then joined to that slab again, as it is wherever under 0.5 J/m² of work is left. On that build the new cell ends 0.31 J/m² below the first, so it's reported, and its positions from the learned potential are that placing's. The single points of both bare slabs are then that build's too, as are the bulk runs that line the slabs up. HSE06's edges are from an earlier build, and keep the places that they have there against the middle of r²SCAN+rVV10's gap. Band edges are those of the unstrained bulk crystals in HSE06, plus any spin–orbit shift, lined up by the atoms' potentials in each slab's middle, and followed to the interface along any field there.", "check_against_measurements": {"summary": "The barriers were compared with published measurements on 249 pairs, whatever face was measured and with a pair's two barriers related by its measured gap, and were 0.45 eV off for electrons and 0.53 for holes (root mean square), with the largest misses on wide gaps. Their differences between two substrates under one metal beat predicting none, though for electrons only narrowly without the gaps of over 5 eV, but those between two metals on one substrate didn't: they were 0.44 eV off against 0.38, though 70% of those measured at 0.2 eV or more had the right sign. The works were compared with those of 62 pairs, mostly from liquid drops on ceramics or glass and then raised by 28% (the median by which the solid metals' calculated surface energies exceed their liquids' measured surface tensions), and were 0.76 J/m² too high on average, most of all on nitrides, SiC and diamond, and their differences were worse than predicting none (1.04 against 0.54 J/m²). The dipole is unchecked. Where two metals' barriers were calculated to differ by 0.65 eV or more, the measured difference was typically a third of that, so a ranking of metals is the calculation's, and may not hold in real contacts. The 25 electron barriers that were calculated at 0.6 eV or less, with 1.5 eV or more for holes, were 0.5 eV too low on average. About a fifth of the library was added after this comparison: most of its magnets, ordered alloys and semimetals, every crystal of over 24 atoms, and those with Pr, Nd or a noble gas. Eleven electron barriers with those metals, seven of them Cr's, were then 0.77 eV off, or 0.43 without Cr on BN, which was 2.2 eV too low. Three more were stopped unfinished.", "properties": {"electron barrier": {"bar": "missed, with an error in a change of substrate of 0.63 eV, against a bar of 0.40 and 1.31 for predicting no change", "least_change_taken_as_resolved": "0.65 eV"}, "hole barrier": {"bar": "missed, with an error in a change of substrate of 0.80 eV, against a bar of 0.40 and 1.71 for predicting no change", "least_change_taken_as_resolved": "0.8 eV"}}, "failed": {"a barrier's change between two metals on one substrate": "an error of 0.44 eV, against a bar of 0.40 and 0.38 for predicting no change", "work of separation": "an error in a change of 1.04 J/m², against a bar of 0.45 and 0.54 for predicting no change"}}, "known_limit": "Against measurements of liquid metals on crystals with a gap, this method's works of separation did worse than predicting no change. They are those of ideal, clean faces, and can be many times the measured ones, above all on diamond, SiC and nitrides. Our DFT code often warns that a k-mesh, which is shifted off Γ, lacks the crystal's symmetry. For 107 bulk crystals with that warning, the HSE06 gaps were within 0.1 eV of VASP's. Its effect on the slabs is untested.", "warnings": ["Nothing tests how far the two crystals would react in time, or whether this interface could be grown. Other faces, endings or oxygen contents can give very different values."], "caution": "Some of these results are doubtful; see the notes after them.", "substrate": {"formula": "SiO2", "space_group": "I-42d", "lattice_lengths_A": [4.886, 4.886, 7.298], "face": "(110)", "cells_in_the_ending": 1, "outer_planes_before_relaxing": "O, Si at 0.5 Å, O at 1.0 Å, O at 1.7 Å", "on_the_relaxed_bare_face": "each element's outermost atom lies at a depth of 0.0 Å for O and 1.2 Å for Si", "hse06_gap_eV": 7.83, "r2scan_rvv10_gap_without_spin_orbit_coupling_eV": 6.54, "spin_orbit_coupling_included": false, "bare_ionisation_energy_eV": 9.63, "bare_electron_affinity_eV": 1.8}, "film": {"formula": "Ni2Ge", "space_group": "Pnma", "lattice_lengths_A": [5.055, 3.787, 7.165], "face": "(100)", "cells_in_the_ending": 1, "outer_planes_before_relaxing": "Ni, NiGe at 0.7 Å, NiGe at 1.3 Å, Ni at 2.1 Å", "on_the_relaxed_bare_face": "each element's outermost atom lies at a depth of 0.0 Å for Ge and 0.2 Å for Ni", "note": "The lattice lengths are the unstrained crystal's, and the bare levels the strained film's.", "bare_work_function_eV": 4.9}, "fit": "2 cells of Ni₂Ge(100) on 2 of SiO₂(110), with [001] along [1-10], in 50.4 Å² and 126 atoms; the film is strained by −3.6% and −3.6% in the plane and +6.4% along its normal", "values": {"electron_barrier_eV": 2.15, "hole_barrier_eV": 5.68, "work_of_separation_J_per_m2": 0.3, "shortest_distance_across_A": 2.03, "interface_dipole_eV": 0.95}, "standard_errors": {}, "definitions": {"electron_barrier_eV": "The substrate's conduction edge less the Fermi level.", "hole_barrier_eV": "The Fermi level less the substrate's valence edge.", "work_of_separation_J_per_m2": "The energy to part the interface into two relaxed slabs, with the film still strained.", "shortest_distance_across_A": "The shortest distance between an atom of the substrate and one of the film.", "interface_dipole_eV": "How far joining raises the film's levels against the substrate's, from where a common vacuum level puts them."}, "search": ["the learned potential PET-MAD, with D3's dispersion, relaxed 32 placings, and has a work of separation of 1.00 J/m² for the first joined cell, against its own bare slabs", "SiO₂ ends, before relaxing and in one cell of its face, in O, Si at 0.5 Å, O at 1.0 Å, O at 1.7 Å", "Ni₂Ge ends, before relaxing and in one cell of its face, in Ni, NiGe at 0.7 Å, NiGe at 1.3 Å, Ni at 2.1 Å"], "other_endings": [], "bonding": "shortest distance across 2.03 Å (Ni–O, the film's atom first); contacts within 1.17 times their covalent radii and 0.7 Å of both atoms' shortest: Ni–O 2.0 per nm² at 2.03 Å", "structure": {"cell_A": [[4.75, 5.017, 0.0], [-5.3, 5.017, 0.0], [0.0, 0.0, 46.08]], "symbols": "O Si O O Si O O Si O O Si O O Si O O Si O O Si O O Si O O Si O O Si O O Si O O Si O O Si O O Si O O Si O O Si O O Si O O Si O O Si O O Si O O Si O O Si O Ni Ni Ge Ge Ni Ni Ni Ni Ge Ge Ni Ni Ni Ni Ge Ge Ni Ni Ni Ni Ge Ge Ni Ni Ni Ni Ge Ge Ni Ni Ni Ni Ge Ge Ni Ni Ni Ni Ge Ge Ni Ni Ni Ni Ge Ge Ni Ni Ni Ni Ge Ge Ni Ni Ni Ni Ge Ge Ni Ni", "substrate_atoms": 66, "positions_from_the_learned_potential_A": [[0.73, 2.08, 6.59], [1.91, 2.48, 7.45], [2.5, 3.94, 7.72], [-2.57, 6.5, 8.41], [-2.77, 4.99, 8.94], [0.75, 4.74, 9.47], [3.26, 4.74, 10.16], [-5.29, 5.02, 10.69], [0.19, 1.53, 11.18], [0.05, 4.03, 11.93], [-0.14, 2.51, 12.42], [-1.92, 7.26, 12.91], [0.86, 2.24, 13.66], [-2.92, 7.53, 14.15], [2.56, 4.03, 14.64], [-2.6, 6.54, 15.38], [-2.79, 5.02, 15.87], [0.73, 4.75, 16.36], [3.24, 4.75, 17.11], [-0.55, 10.03, 17.6], [0.19, 1.53, 18.09], [0.05, 4.03, 18.84], [-0.14, 2.51, 19.33], [-1.92, 7.31, 19.79], [0.96, 2.18, 20.47], [-2.87, 7.45, 21.08], [2.58, 3.89, 21.75], [-2.34, 6.4, 22.2], [-2.56, 5.01, 22.98], [1.22, 4.46, 23.97], [3.72, 5.06, 23.91], [0.13, 1.14, 24.01], [0.02, 2.33, 22.84], [0.45, 7.1, 6.59], [1.63, 7.49, 7.45], [-2.53, 3.94, 7.72], [2.46, 6.5, 8.41], [2.25, 4.99, 8.94], [-4.27, 4.74, 9.47], [-1.76, 4.74, 10.16], [-0.26, 5.02, 10.69], [-0.09, 6.55, 11.18], [-0.22, 9.05, 11.93], [-0.41, 7.53, 12.42], [-1.65, 2.24, 12.91], [0.59, 7.26, 13.66], [2.1, 7.53, 14.15], [-2.46, 4.03, 14.64], [2.43, 6.54, 15.38], [2.24, 5.02, 15.87], [-4.3, 4.75, 16.36], [-1.79, 4.75, 17.11], [-0.27, 5.02, 17.6], [-0.09, 6.54, 18.09], [-0.22, 9.05, 18.84], [-0.41, 7.53, 19.33], [-1.6, 2.3, 20.01], [0.57, 7.19, 20.53], [2.02, 7.45, 21.17], [-2.78, 3.9, 21.83], [2.13, 6.38, 22.36], [2.4, 4.93, 22.97], [-3.81, 5.3, 23.98], [-1.35, 4.48, 23.91], [-0.07, 3.51, 24.01], [-0.02, 2.32, 25.18], [3.03, 3.6, 39.49], [1.34, 1.82, 38.67], [-0.2, 0.19, 38.96], [-1.82, 6.44, 39.17], [-0.31, 8.04, 38.17], [-3.41, 4.76, 37.52], [2.64, 3.19, 37.0], [4.32, 4.96, 36.53], [1.12, 1.58, 36.22], [-0.52, 7.81, 35.86], [-2.06, 6.19, 35.45], [-3.76, 4.39, 34.89], [3.02, 3.59, 34.4], [1.32, 1.79, 33.82], [4.53, 5.18, 33.47], [-1.82, 6.44, 33.17], [-0.28, 8.07, 32.81], [-3.3, 4.85, 32.24], [2.58, 3.12, 31.75], [4.28, 4.92, 31.18], [1.07, 1.53, 30.81], [-0.47, 7.83, 30.42], [-2.06, 6.23, 30.1], [-3.76, 4.47, 29.64], [3.05, 3.62, 29.06], [1.36, 1.84, 28.52], [4.49, 5.14, 27.74], [-1.75, 6.49, 27.68], [-0.05, 8.0, 27.94], [-3.36, 4.95, 27.14], [0.38, 6.11, 39.49], [-1.31, 4.33, 38.67], [-2.85, 2.7, 38.96], [0.83, 3.93, 39.17], [2.34, 5.53, 38.17], [-0.76, 2.25, 37.52], [-0.01, 5.7, 37.0], [1.67, 7.46, 36.53], [-1.53, 4.09, 36.22], [2.13, 5.31, 35.86], [0.59, 3.68, 35.45], [-1.11, 1.88, 34.89], [0.37, 6.1, 34.4], [-1.33, 4.3, 33.82], [1.88, 7.69, 33.47], [0.83, 3.93, 33.17], [2.37, 5.56, 32.81], [-0.68, 2.37, 32.24], [-0.09, 5.61, 31.76], [1.64, 7.44, 31.17], [-1.58, 4.04, 30.69], [2.15, 5.35, 30.42], [0.63, 3.67, 30.1], [-1.03, 1.88, 29.64], [0.23, 5.95, 29.18], [-1.4, 4.23, 28.39], [-2.77, 2.79, 26.95], [0.88, 4.0, 27.68], [2.29, 5.78, 27.94], [-0.57, 2.31, 27.14]], "relaxed_positions_A": [[0.73, 2.08, 6.59], [1.91, 2.48, 7.45], [2.5, 3.94, 7.72], [-2.57, 6.5, 8.41], [-2.77, 4.99, 8.94], [0.75, 4.74, 9.47], [3.26, 4.74, 10.16], [-5.29, 5.02, 10.69], [0.19, 1.53, 11.18], [0.05, 4.03, 11.93], [-0.14, 2.51, 12.42], [-1.92, 7.26, 12.91], [0.86, 2.24, 13.66], [-2.92, 7.53, 14.15], [2.56, 4.03, 14.64], [-2.6, 6.54, 15.38], [-2.79, 5.02, 15.87], [0.73, 4.75, 16.36], [3.24, 4.75, 17.11], [-0.55, 10.03, 17.6], [0.19, 1.53, 18.09], [0.05, 4.03, 18.84], [-0.14, 2.51, 19.33], [-1.93, 7.31, 19.77], [0.96, 2.18, 20.47], [-2.87, 7.46, 21.07], [2.57, 3.92, 21.72], [-2.33, 6.42, 22.19], [-2.55, 5.02, 22.95], [1.24, 4.45, 23.96], [3.73, 5.04, 23.87], [0.14, 1.11, 23.98], [0.04, 2.31, 22.84], [0.45, 7.1, 6.59], [1.63, 7.49, 7.45], [-2.53, 3.94, 7.72], [2.46, 6.5, 8.41], [2.25, 4.99, 8.94], [-4.27, 4.74, 9.47], [-1.76, 4.74, 10.16], [-0.26, 5.02, 10.69], [-0.09, 6.55, 11.18], [-0.22, 9.05, 11.93], [-0.41, 7.53, 12.42], [-1.65, 2.24, 12.91], [0.59, 7.26, 13.66], [2.1, 7.53, 14.15], [-2.46, 4.03, 14.64], [2.43, 6.54, 15.38], [2.24, 5.02, 15.87], [-4.3, 4.75, 16.36], [-1.79, 4.75, 17.11], [-0.27, 5.02, 17.6], [-0.09, 6.54, 18.09], [-0.22, 9.05, 18.84], [-0.41, 7.53, 19.33], [-1.6, 2.29, 20.0], [0.57, 7.18, 20.53], [2.02, 7.45, 21.16], [-2.78, 3.92, 21.79], [2.14, 6.4, 22.37], [2.4, 4.93, 22.96], [-3.79, 5.29, 23.96], [-1.33, 4.48, 23.87], [-0.06, 3.52, 23.97], [-0.04, 2.31, 25.14], [3.03, 3.61, 39.52], [1.34, 1.83, 38.69], [-0.2, 0.2, 38.99], [-1.82, 6.44, 39.19], [-0.31, 8.04, 38.19], [-3.41, 4.77, 37.54], [2.64, 3.2, 37.03], [4.31, 4.96, 36.56], [1.12, 1.59, 36.25], [-0.52, 7.82, 35.89], [-2.06, 6.2, 35.48], [-3.76, 4.39, 34.91], [3.02, 3.6, 34.43], [1.32, 1.8, 33.85], [4.53, 5.19, 33.5], [-1.82, 6.45, 33.19], [-0.28, 8.07, 32.84], [-3.3, 4.86, 32.27], [2.59, 3.13, 31.78], [4.27, 4.94, 31.2], [1.08, 1.53, 30.85], [-0.47, 7.85, 30.45], [-2.05, 6.24, 30.12], [-3.76, 4.47, 29.67], [3.03, 3.62, 29.1], [1.36, 1.84, 28.56], [4.5, 5.16, 27.82], [-1.77, 6.49, 27.68], [-0.1, 8.01, 27.96], [-3.37, 4.95, 27.18], [0.38, 6.12, 39.52], [-1.31, 4.34, 38.69], [-2.85, 2.71, 38.99], [0.83, 3.93, 39.19], [2.34, 5.53, 38.19], [-0.76, 2.26, 37.54], [-0.01, 5.71, 37.03], [1.66, 7.47, 36.56], [-1.53, 4.1, 36.25], [2.13, 5.31, 35.89], [0.59, 3.69, 35.48], [-1.11, 1.89, 34.91], [0.37, 6.11, 34.43], [-1.33, 4.31, 33.85], [1.88, 7.7, 33.5], [0.83, 3.94, 33.19], [2.37, 5.57, 32.84], [-0.68, 2.38, 32.25], [-0.09, 5.63, 31.79], [1.65, 7.46, 31.19], [-1.58, 4.06, 30.73], [2.16, 5.38, 30.44], [0.63, 3.69, 30.2], [-1.02, 1.91, 29.59], [0.24, 5.98, 29.22], [-1.4, 4.25, 28.44], [-2.79, 2.78, 27.08], [0.87, 4.01, 27.81], [2.3, 5.76, 27.96], [-0.56, 2.33, 27.1]], "largest_force_eV_per_A": 0.038}, "notes_on_the_results": {"warnings": ["The joined cell has rearranged, moving an atom of O in SiO₂ by 2.7 Å, and another search could end elsewhere.", "Alone, the slab of SiO₂ has rearranged, moving an atom of O by 2.7 Å, much as in the joined cell. Its bare levels are that slab's, and the work is measured against it.", "The comparison with measurements had each search's own bare slabs and joined cell, so it doesn't test a work that is found this way."]}, "run_times": ["structure search with the learned potential PET-MAD and D3 (126 atoms): 602 s on 16 vCPUs (AMD EPYC).", "r²SCAN+rVV10 potentials and edges of a bulk crystal in our DFT code (6 atoms): 6 s on 16 vCPUs (AMD EPYC).", "HSE06 band edges of a bulk crystal in our DFT code (6 atoms): 8 s on 16 vCPUs (AMD EPYC).", "r²SCAN+rVV10 relaxation of a slab in our DFT code, 3 runs (60 to 126 atoms): 41 to 125 s each on 16 vCPUs (AMD EPYC, Intel Xeon).", "r²SCAN+rVV10 single point of a slab in our DFT code, 3 runs (60 to 126 atoms): 71 to 358 s each on 16 vCPUs (AMD EPYC).", "r²SCAN+rVV10 single point of the table's slab in our DFT code (66 atoms): 69 s on 16 vCPUs (AMD EPYC).", "r²SCAN+rVV10 single point of a slab in our DFT code, 2 runs (126 atoms): 195 to 270 s each on 32 vCPUs (Intel Xeon).", "r²SCAN+rVV10 single point of a slab in our DFT code, 2 runs (60 to 66 atoms): 66 to 99 s each on 16 vCPUs (AMD EPYC, Intel Xeon).", "potentials and band edges of a bulk crystal in our DFT code, in r²SCAN+rVV10 (6 atoms): 9 s on 16 vCPUs (AMD EPYC).", "search of a film's placings with the learned potential PET-MAD and D3 (126 atoms): 82 s on 16 vCPUs (AMD EPYC).", "r²SCAN+rVV10 relaxation of a slab in our DFT code (126 atoms): 126 s on 16 vCPUs (Intel Xeon).", "HSE06 band edges of SiO₂, at listed points and over the zone, in our DFT code (6 atoms): 9 s on 16 vCPUs (AMD EPYC)."]}